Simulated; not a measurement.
{"subject": "Diffusion of O along the coincidence interface of Ru(0001) with β-Si3N4(0001)", "series": ["Solutes and the host's own atoms diffusing along the coincidence interface of Ru(0001) with β-Si3N4(0001), in which the moving element changes", "Diffusion of O along interfaces of Ru (hcp), in which the liner or cap changes"], "method": "Plane-wave PAW r²SCAN, at a cutoff of 540 eV, with no spin–orbit coupling, zero-point energy, tunnelling or entropy. The periodic cell has 318 sites and one defect, 13.5 Å from its images. Its size is fixed, as are the atoms at its second interface, 12.5 Å away. The perfect crystal's cell has 96 sites, and meshes that are about as dense. A learned potential proposed the defect's forms and the hops between them, some of several atoms at once, from 4.5 Å into the Ru, where heights are negative, to 1.0 Å beyond the interface. The guest wasn't tried on the sites of the Si3N4 or inside that, where it may lie lower. An optimiser of ours then relaxed on r²SCAN's forces the forms that might be lowest, and the forms and saddles of the lowest routes, aiming at 0.03 eV/Å, on 2 k-points and with a Gaussian smearing of 0.25 eV. Those runs had no spin. Hops in which atoms pass from site to site in a ring round the cell were left out. Each relaxed hop was traced from end to end, in steps that move no atom by more than about 1 Å, so a short one may have no points but its ends and its top. No frequencies were calculated. Each energy is a single point on 16 k-points, with a search for lower electronic states, extrapolated from a smearing of 0.15 eV. There the program solves a few k-points and interpolates to the rest, and the search's trials take a coarser mesh. The other methods are such single points on r²SCAN's deciding structures, on 16 k-points, scaled to their own volume of Ru: PBEsol (510 eV, lengths × 0.9954) and RPBE (510 eV, lengths × 1.0116). Lengths, charges and moments are r²SCAN's. A route is a chain of hops that carries O on without end, at least partly along the named direction, and its migration barrier is its highest point over that defect's lowest form. Each activation energy counts from the lowest state in its own cell, so where the interface binds the mover it can have a higher one than the crystal and still carry more. An activation energy adds the cost of forming that defect from the lowest state of O in the same cell, with the host's atoms taken from or given to the perfect crystal. O was made to travel only as an interstitial.", "known_errors": "In random cases without a gap, a second search, twice as hard and on another potential, changed the easiest direction's value by 0.03 eV on average (2% of the mean value), and by over 0.1 eV in 4 of 32, and the other direction's by 0.02 eV on average (1% of the mean value), and by over 0.1 eV in 3 of 32. In tests, mostly of metals' grain boundaries, a new search in a cell of about twice the area changed the easiest direction's value by 0.15 eV on average (8% of the mean value), and by over 0.1 eV in 7 of 12, and the other direction's by 0.13 eV on average (6% of the mean value), and by over 0.1 eV in 3 of 11. One ordered boundary or interface at 0 K isn't a real one, which is more disordered and has many routes.", "lab_check": "This sort missed its lab check, of activation energies along wires' interfaces. Differences between liners or caps were off by 0.39 eV, or 128% of their measured size. Real liners and caps are often amorphous, and ours are crystals.", "clean_interface": {"method": "r²SCAN", "surface_cells_of_wire_and_partner": [25, 3], "angle_between_their_shortest_lattice_vectors_deg": 30.0, "wire_strain_percent": 0, "partner_principal_strains_percent": [2.6, 2.6], "wire_thickness_A": 12.5, "partner_thickness_A": 12.0, "wire_atoms_in_a_full_layer": 25, "wire_atoms_added_at_the_interface": 0, "wires_outer_layers": [{"atoms": 25, "spacing_from_the_partners_first_layer_A": 2.01}], "pairs_across_the_interface": {"Ru-N": {"shortest_A": 2.09, "within_2.6_A": {"pairs_per_nm2": 11.4, "mean_A": 2.26}}, "Ru-Si": {"shortest_A": 2.3, "within_3.08_A": {"pairs_per_nm2": 17.1, "mean_A": 2.69}}}, "work_of_separation_J_m2": 2.63, "work_of_parting_one_layer_within_the_wire_J_m2": 5.14, "found_by": "learned potentials' searches over translations and the number of the wire's atoms, with the lowest forms relaxed in r²SCAN. The orientation and termination were chosen, and the interface was kept sharp."}, "in_the_perfect_crystal": [{"defect": "O on a site", "searched": {"PET-MAD": {"starts": 5, "forms": 1}, "r²SCAN": {"forms": 1}}, "forms": [{"form": "A", "O": {"neighbours_A": {"Ru": [1.97, 1.97, 1.97]}, "next_atom_beyond_those_A": 2.92, "Voronoi_volume_A3": 13.0, "from_the_nearest_Ru_site_A": 1.0, "Bader_charge_e": -0.89}, "over_the_lowest_form_eV": {"r²SCAN": 0.0}}], "lowest_form_over_the_lowest_state_of_O_here_eV": {"r²SCAN": 0.29, "PBEsol": 0.32, "RPBE": 0.17}}, {"defect": "O as an interstitial", "searched": {"PET-MAD": {"starts": 23, "forms": 2, "paths": 17}, "r²SCAN": {"forms": 2, "paths": 1, "further_tops_looked_at": 1}}, "forms": [{"form": "A", "O": {"neighbours_A": {"Ru": [1.87, 1.9, 1.91, 1.91]}, "next_atom_beyond_those_A": 2.8, "Voronoi_volume_A3": 9.8, "Bader_charge_e": -0.98}, "over_the_lowest_form_eV": {"r²SCAN": 0.0}}, {"form": "B", "O": {"neighbours_A": {"Ru": [1.97, 1.97, 1.97, 2.15, 2.15, 2.15]}, "next_atom_beyond_those_A": 3.27, "Voronoi_volume_A3": 8.8, "Bader_charge_e": -1.05}, "over_the_lowest_form_eV": {"r²SCAN": 0.46}}], "lowest_form_over_the_lowest_state_of_O_here_eV": {"r²SCAN": 0.0, "PBEsol": 0.0, "RPBE": 0.0}, "main_hops": [{"hop": 1, "between_forms": ["B", "B"], "atoms_that_move_A": [["O", 2.13]], "O_at_the_top": {"neighbours_A": {"Ru": [1.84, 1.84, 1.84]}, "next_atom_beyond_those_A": 2.68, "Voronoi_volume_A3": 9.6, "Bader_charge_e": -0.95}, "top_over_its_two_ends_eV": {"r²SCAN": [0.67, 0.67]}, "top_over_the_lowest_form_eV": {"r²SCAN": 1.13}}], "lowest_route_in_any_direction": {"hops_in_a_repeat": 2, "repeat_A": 4.26, "highest_hop": 1, "migration_barrier_eV": {"r²SCAN": 1.13, "PBEsol": 1.04, "RPBE": 0.99}}}], "at_the_interface": [{"defect": "O on a site", "searched": {"PET-MAD": {"starts": 34, "forms": 19}, "r²SCAN": {"forms": 1}}, "forms": [{"form": "A", "O": {"height_A": -0.16, "neighbours_A": {"Si": [1.63]}, "next_atom_beyond_those_A": 2.11, "Voronoi_volume_A3": 13.2, "from_the_nearest_Ru_site_A": 1.26, "Bader_charge_e": -1.42}, "over_the_lowest_form_eV": {"r²SCAN": 0.0}}], "lowest_form_over_the_lowest_state_of_O_here_eV": {"r²SCAN": 0.31, "PBEsol": 0.21, "RPBE": 0.26}}, {"defect": "O as an interstitial", "searched": {"PET-MAD": {"starts": 188, "forms": 75, "paths": 267}, "r²SCAN": {"forms": 10, "paths": 10, "further_tops_looked_at": 6}}, "forms": [{"form": "A", "O": {"height_A": -0.02, "neighbours_A": {"Si": [1.65], "Ru": [2.0, 2.06, 2.09]}, "next_atom_beyond_those_A": 2.59, "Voronoi_volume_A3": 10.5, "Bader_charge_e": -1.34}, "over_the_lowest_form_eV": {"r²SCAN": 0.0}}, {"form": "B", "O": {"height_A": -0.01, "neighbours_A": {"Ru": [1.94, 1.94, 1.94]}, "next_atom_beyond_those_A": 2.45, "Voronoi_volume_A3": 12.0, "Bader_charge_e": -0.89}, "over_the_lowest_form_eV": {"r²SCAN": 0.38}}, {"form": "C", "O": {"height_A": 0.65, "neighbours_A": {"Si": [1.66, 1.98], "Ru": [1.92]}, "next_atom_beyond_those_A": 2.21, "Voronoi_volume_A3": 10.7, "Bader_charge_e": -1.45}, "over_the_lowest_form_eV": {"r²SCAN": 0.84}}, {"form": "D", "O": {"height_A": -0.19, "neighbours_A": {"Ru": [1.93, 1.93, 1.93]}, "next_atom_beyond_those_A": 2.57, "Voronoi_volume_A3": 11.6, "Bader_charge_e": -0.91}, "over_the_lowest_form_eV": {"r²SCAN": 1.0}}, {"form": "E", "O": {"height_A": 0.4, "neighbours_A": {"Si": [1.65], "Ru": [1.97, 2.09]}, "next_atom_beyond_those_A": 2.38, "Voronoi_volume_A3": 10.2, "Bader_charge_e": -1.37}, "over_the_lowest_form_eV": {"r²SCAN": 1.1}}, {"form": "F", "O": {"height_A": 0.78, "neighbours_A": {"Si": [1.69], "Ru": [1.89]}, "next_atom_beyond_those_A": 2.42, "Voronoi_volume_A3": 14.5, "Bader_charge_e": -1.23}, "over_the_lowest_form_eV": {"r²SCAN": 1.17}}, {"form": "G", "O": {"height_A": 0.08, "neighbours_A": {"Ru": [1.92, 1.97, 2.03]}, "next_atom_beyond_those_A": 2.39, "Voronoi_volume_A3": 10.8, "Bader_charge_e": -0.95}, "over_the_lowest_form_eV": {"r²SCAN": 1.18}}, {"form": "H", "O": {"height_A": 0.3, "neighbours_A": {"Ru": [1.96, 2.01, 2.1], "Si": [2.25], "N": [2.42]}, "next_atom_beyond_those_A": 2.65, "Voronoi_volume_A3": 13.0, "Bader_charge_e": -0.93}, "over_the_lowest_form_eV": {"r²SCAN": 1.21}}], "lowest_form_over_the_lowest_state_of_O_here_eV": {"r²SCAN": 0.0, "PBEsol": 0.0, "RPBE": 0.0}, "main_hops": [{"hop": 1, "between_forms": ["G", "B"], "atoms_that_move_A": [["O", 1.48]], "O_at_the_top": {"height_A": 0.08, "neighbours_A": {"Ru": [1.87, 1.88]}, "next_atom_beyond_those_A": 2.45, "Voronoi_volume_A3": 11.7, "Bader_charge_e": -0.89}, "top_over_its_two_ends_eV": {"r²SCAN": [0.46, 1.26]}, "top_over_the_lowest_form_eV": {"r²SCAN": 1.64}}, {"hop": 2, "between_forms": ["F", "H"], "atoms_that_move_A": [["O", 1.32]], "O_at_the_top": {"height_A": 0.66, "neighbours_A": {"Ru": [1.88], "Si": [2.14]}, "next_atom_beyond_those_A": 2.38, "Voronoi_volume_A3": 14.2, "Bader_charge_e": -0.99}, "top_over_its_two_ends_eV": {"r²SCAN": [0.7, 0.66]}, "top_over_the_lowest_form_eV": {"r²SCAN": 1.87}}, {"hop": 3, "between_forms": ["E", "H"], "atoms_that_move_A": [["O", 2.48]], "O_at_the_top": {"height_A": 0.37, "neighbours_A": {"Si": [1.6], "Ru": [1.88]}, "next_atom_beyond_those_A": 2.38, "Voronoi_volume_A3": 12.5, "Bader_charge_e": -1.36}, "top_over_its_two_ends_eV": {"r²SCAN": [0.82, 0.71]}, "top_over_the_lowest_form_eV": {"r²SCAN": 1.92}}, {"hop": 4, "between_forms": ["C", "D"], "atoms_that_move_A": [["O", 2.29]], "O_at_the_top": {"height_A": 0.6, "neighbours_A": {"Ru": [1.81], "Si": [1.85]}, "next_atom_beyond_those_A": 2.26, "Voronoi_volume_A3": 11.4, "Bader_charge_e": -1.09}, "top_over_its_two_ends_eV": {"r²SCAN": [1.36, 1.2]}, "top_over_the_lowest_form_eV": {"r²SCAN": 2.19}}], "lowest_route_along_[2-1-10]": {"hops_in_a_repeat": 14, "repeat_A": {"[2-1-10]": 6.76, "[01-10]": 11.71}, "highest_hop": 4, "migration_barrier_eV": {"r²SCAN": 2.19, "PBEsol": 1.62, "RPBE": 1.79}}, "lowest_route_along_[01-10]": {"hops_in_a_repeat": 14, "repeat_A": {"[2-1-10]": 6.76, "[01-10]": 11.71}, "highest_hop": 4, "migration_barrier_eV": {"r²SCAN": 2.19, "PBEsol": 1.62, "RPBE": 1.79}}}], "result": {"in the perfect crystal": {"carried_in_r²SCAN_by": "O as an interstitial", "activation_energy_eV": {"r²SCAN": 1.13, "PBEsol": 1.04, "RPBE": 0.99}}, "along [2-1-10]": {"carried_in_r²SCAN_by": "O as an interstitial", "activation_energy_eV": {"r²SCAN": 2.19, "PBEsol": 1.62, "RPBE": 1.79}}, "along [01-10]": {"carried_in_r²SCAN_by": "O as an interstitial", "activation_energy_eV": {"r²SCAN": 2.19, "PBEsol": 1.62, "RPBE": 1.79}}, "segregation_energy_eV_negative_if_bound": {"r²SCAN": -3.45, "PBEsol": -3.16, "RPBE": -3.15}, "easiest_top_over_the_lowest_state_in_the_perfect_crystal_eV": {"r²SCAN": -1.25, "PBEsol": -1.54, "RPBE": -1.35}, "easiest_direction_less_the_perfect_crystal_eV": {"r²SCAN": 1.06, "PBEsol": 0.58, "RPBE": 0.81}, "agreement": "The methods agree on the sign. In r²SCAN, PBEsol and RPBE the activation energy is higher along the interface. They span 0.48 eV, or 45% of the largest.", "with_the_segregation_energy_counted": {"about": "That difference plus the segregation energy is the change in the activation energy of the flux of O, while it's dilute and in equilibrium with the perfect crystal. A strongly bound one soon fills its sites, and then gains less.", "easiest_direction_less_the_perfect_crystal_eV": {"r²SCAN": -2.39, "PBEsol": -2.58, "RPBE": -2.34}, "agreement": "The methods agree on the sign. In r²SCAN, PBEsol and RPBE that flux has a lower activation energy along the interface. They span 0.24 eV, or 9% of the largest."}, "log10_rates": {"about": "The common logarithm of (kT/h) exp(−E/kT), per second, with that activation energy as E. The prefactor is assumed, and entropies and correlation are left out, so it may be off by a few powers of ten.", "at_100_C": {"easiest direction": {"r²SCAN": -16.7, "PBEsol": -9.0, "RPBE": -11.3, "spread": 7.7}, "perfect crystal": {"r²SCAN": -2.4, "PBEsol": -1.2, "RPBE": -0.5, "spread": 1.9}}, "at_400_C": {"easiest direction": {"r²SCAN": -3.2, "PBEsol": 1.0, "RPBE": -0.3, "spread": 4.2}, "perfect crystal": {"r²SCAN": 4.7, "PBEsol": 5.4, "RPBE": 5.7, "spread": 1.0}}}}, "structures": {"of": "O as an interstitial, at the interface, relaxed in r²SCAN", "cell_A": [[13.5215, 0.0, 0.0], [-6.7608, 11.71, 0.0], [0.0, 0.0, 24.551]], "interface_at_z_A": 12.28, "symbols": "Ru Ru Ru Ru Ru Ru Ru Ru Ru Ru Ru Ru Ru Ru Ru Ru Ru Ru Ru Ru Ru Ru Ru Ru Ru Si Si Si N N N N Si Si Si N N N N Si Si Si N N N N Si Si Si N N N N Si Si Si N N N N Si Si Si N N N N Ru Ru Ru Ru Ru Ru Ru Ru Ru Ru Ru Ru Ru Ru Ru Ru Ru Ru Ru Ru Ru Ru Ru Ru Ru Ru Ru Ru Ru Ru Ru Ru Ru Ru Ru Ru Ru Ru Ru Ru Ru Ru Ru Ru Ru Ru Ru Ru Ru Ru Ru Ru Ru Ru Ru Ru Ru Ru Ru Ru Ru Ru Ru Ru Ru Ru Ru Ru Ru Ru Ru Ru Ru Ru Ru Ru Ru Ru Ru Ru Ru Ru Ru Ru Ru Ru Ru Ru Ru Ru Ru Ru Ru Ru Ru Ru Ru Ru Ru Ru Ru Ru Ru Ru Ru Ru Ru Ru Ru Ru Ru Ru Ru Ru Ru Ru Ru Ru Ru Ru Ru Ru Ru Ru Ru Si Si Si N N N N Si Si Si N N N N Si Si Si N N N N Si Si Si N N N N Si Si Si N N N N Si Si Si N N N N Si Si Si N N N N Si Si Si N N N N Si Si Si N N N N Si Si Si N N N N Si Si Si N N N N Si Si Si N N N N Si Si Si N N N N Si Si Si N N N N Si Si Si N N N N Si Si Si N N N N Si Si Si N N N N Si Si Si N N N N O", "lowest_form_A": [[4.95, 10.17, 0.68], [10.39, 0.82, 0.84], [9.0, 3.11, 0.68], [7.59, 5.4, 0.71], [6.31, 7.77, 0.62], [-5.88, 10.24, 0.71], [-0.46, 0.89, 0.66], [-1.81, 3.14, 0.74], [-3.13, 5.49, 0.62], [-4.51, 7.81, 0.79], [-3.19, 10.16, 0.62], [2.24, 0.79, 0.64], [0.85, 3.18, 0.82], [-0.44, 5.47, 0.64], [-1.72, 7.78, 0.71], [-0.43, 10.15, 0.68], [4.94, 0.76, 0.74], [3.58, 3.05, 0.82], [2.33, 5.48, 0.82], [1.0, 7.76, 0.66], [2.27, 10.11, 0.84], [7.61, 0.78, 0.84], [6.22, 3.07, 0.66], [4.96, 5.45, 0.64], [3.63, 7.81, 0.74], [5.56, 6.4, 21.94], [5.19, 9.4, 21.88], [2.72, 7.6, 21.95], [4.49, 7.79, 22.01], [11.28, 1.07, 21.82], [6.95, 1.43, 21.82], [2.04, 9.21, 21.82], [-1.22, 10.32, 21.88], [5.22, 1.65, 21.95], [-4.0, 11.5, 21.94], [4.5, 0.03, 22.01], [4.53, 5.0, 21.82], [0.17, 5.33, 21.82], [2.06, 1.39, 21.82], [-1.19, 2.46, 21.95], [-1.56, 5.52, 21.94], [9.54, 3.7, 21.88], [-2.23, 3.9, 22.01], [-2.26, 8.89, 21.8], [6.95, 9.22, 21.8], [8.83, 5.32, 21.8], [7.97, 1.47, 23.22], [1.5, 10.07, 23.22], [10.8, 0.17, 23.22], [9.01, 0.0, 23.22], [2.04, 6.82, 23.37], [6.61, 6.43, 23.38], [4.72, 10.33, 23.2], [1.08, 5.34, 23.28], [1.6, 2.17, 23.28], [4.08, 4.2, 23.28], [2.25, 3.9, 23.21], [-4.5, 10.58, 23.38], [-0.18, 10.26, 23.2], [4.88, 2.63, 23.37], [7.9, 9.18, 23.23], [8.38, 6.16, 23.23], [-2.76, 8.08, 23.23], [-4.51, 7.81, 23.18], [8.97, 2.83, 23.2], [-0.17, 2.26, 23.37], [-2.11, 6.41, 23.38], [3.64, 10.94, 2.86], [9.0, 1.59, 2.86], [7.66, 3.89, 2.76], [6.32, 6.27, 2.84], [4.99, 8.6, 2.73], [6.31, 10.95, 2.76], [11.74, 1.58, 2.78], [10.35, 3.92, 2.73], [9.02, 6.2, 2.75], [7.63, 8.62, 2.75], [-4.48, 10.92, 2.84], [0.92, 1.54, 2.78], [-0.49, 3.94, 2.8], [-1.82, 6.24, 2.84], [-3.11, 8.61, 2.76], [-1.8, 10.9, 2.74], [3.6, 1.51, 2.8], [2.26, 3.91, 2.82], [0.88, 6.25, 2.78], [-0.42, 8.59, 2.76], [0.9, 10.91, 2.86], [6.3, 1.57, 2.79], [4.97, 3.93, 2.78], [3.66, 6.26, 2.8], [2.27, 8.57, 2.78], [4.99, 10.14, 4.92], [10.38, 0.8, 4.92], [9.03, 3.15, 4.92], [7.68, 5.46, 4.9], [6.32, 7.82, 4.92], [7.66, 10.15, 4.9], [-0.44, 0.79, 4.92], [11.72, 3.13, 4.93], [10.37, 5.46, 4.92], [-4.5, 7.81, 4.9], [-3.13, 10.15, 4.91], [2.26, 0.78, 4.91], [0.9, 3.12, 4.92], [-0.44, 5.47, 4.9], [-1.79, 7.82, 4.9], [-0.46, 10.15, 4.91], [4.97, 0.78, 4.93], [3.63, 3.12, 4.92], [2.27, 5.48, 4.92], [0.91, 7.81, 4.92], [2.28, 10.14, 4.92], [7.66, 0.78, 4.92], [6.32, 3.13, 4.92], [4.98, 5.47, 4.9], [3.63, 7.82, 4.93], [3.63, 10.93, 7.07], [9.04, 1.58, 7.08], [7.69, 3.91, 7.06], [6.34, 6.25, 7.08], [4.97, 8.59, 7.06], [6.33, 10.93, 7.06], [11.76, 1.56, 7.08], [10.4, 3.9, 7.06], [9.04, 6.27, 7.04], [7.7, 8.58, 7.04], [-4.49, 10.93, 7.08], [0.92, 1.57, 7.08], [-0.42, 3.89, 7.09], [-1.78, 6.26, 7.07], [-3.15, 8.59, 7.02], [-1.78, 10.95, 7.06], [3.63, 1.59, 7.08], [2.27, 3.91, 7.04], [0.93, 6.25, 7.08], [-0.43, 8.6, 7.05], [0.92, 10.94, 7.07], [6.33, 1.59, 7.07], [4.97, 3.9, 7.08], [3.61, 6.24, 7.08], [2.26, 8.59, 7.05], [4.99, 10.16, 9.19], [10.41, 0.78, 9.19], [9.04, 3.13, 9.2], [7.75, 5.47, 9.15], [6.35, 7.82, 9.15], [7.65, 10.1, 9.15], [-0.4, 0.75, 9.24], [-1.72, 3.09, 9.21], [10.37, 5.48, 9.14], [-4.48, 7.82, 9.23], [-3.12, 10.14, 9.15], [2.27, 0.81, 9.15], [0.92, 3.1, 9.26], [-0.4, 5.46, 9.15], [-1.8, 7.86, 9.14], [-0.42, 10.17, 9.17], [4.98, 0.86, 9.21], [3.66, 3.15, 9.25], [2.25, 5.48, 9.25], [0.91, 7.8, 9.21], [2.29, 10.16, 9.18], [7.7, 0.82, 9.19], [6.35, 3.17, 9.24], [4.96, 5.46, 9.16], [3.58, 7.78, 9.19], [3.61, 10.95, 11.24], [9.09, 1.54, 11.25], [7.72, 4.01, 11.33], [6.37, 6.27, 11.11], [4.92, 8.48, 11.21], [6.41, 10.86, 11.32], [11.77, 1.44, 11.28], [10.52, 3.92, 11.22], [9.07, 6.2, 11.31], [7.62, 8.6, 11.31], [-4.49, 10.88, 11.1], [0.99, 1.52, 11.35], [-0.32, 3.9, 11.39], [-1.82, 6.29, 11.11], [-3.08, 8.63, 11.31], [-1.91, 11.07, 11.18], [3.6, 1.66, 11.34], [2.28, 3.9, 11.25], [0.84, 6.22, 11.36], [-0.47, 8.42, 11.23], [1.12, 11.06, 11.21], [6.47, 1.65, 11.28], [4.99, 4.0, 11.35], [3.56, 6.16, 11.37], [2.18, 8.66, 11.25], [5.6, 6.39, 13.28], [5.27, 9.54, 13.3], [2.83, 7.56, 13.33], [4.61, 7.89, 13.35], [11.27, 1.23, 13.32], [6.79, 1.4, 13.32], [2.08, 9.1, 13.33], [-1.32, 10.19, 13.58], [5.09, 1.59, 13.32], [-4.1, 11.47, 13.29], [-2.3, 11.61, 13.35], [4.49, 5.03, 13.22], [0.13, 5.3, 13.22], [2.05, 1.4, 13.23], [-1.24, 2.62, 13.33], [-1.61, 5.61, 13.29], [9.36, 3.72, 13.31], [11.12, 3.99, 13.36], [-2.3, 8.84, 13.32], [6.98, 9.38, 13.22], [8.65, 5.29, 13.22], [7.89, 1.39, 14.63], [1.55, 10.06, 14.64], [10.73, 0.26, 14.62], [8.98, -0.0, 14.55], [2.25, 6.7, 14.73], [6.52, 6.37, 14.74], [4.72, 10.37, 14.71], [1.18, 5.31, 14.62], [1.54, 2.3, 14.62], [3.96, 4.12, 14.62], [2.22, 3.91, 14.53], [-4.55, 10.66, 14.75], [-0.21, 10.23, 14.85], [4.64, 2.5, 14.73], [7.96, 9.25, 14.65], [8.24, 6.2, 14.64], [-2.83, 7.98, 14.69], [-4.57, 7.8, 14.62], [8.91, 2.83, 14.71], [-0.21, 2.53, 14.73], [-2.08, 6.41, 14.76], [5.51, 6.38, 16.14], [5.2, 9.44, 16.12], [2.72, 7.61, 16.15], [4.48, 7.82, 16.11], [11.24, 1.06, 16.11], [6.95, 1.43, 16.12], [2.02, 9.23, 16.13], [-1.24, 10.27, 16.23], [5.2, 1.63, 16.15], [-4.04, 11.54, 16.15], [4.49, 0.0, 16.14], [4.48, 4.94, 16.1], [0.2, 5.35, 16.1], [2.0, 1.44, 16.1], [-1.23, 2.48, 16.14], [-1.56, 5.52, 16.15], [9.47, 3.71, 16.12], [11.24, 3.9, 16.11], [-2.29, 8.85, 16.15], [6.95, 9.25, 16.1], [8.75, 5.32, 16.09], [7.95, 1.43, 17.54], [1.53, 10.09, 17.56], [10.75, 0.2, 17.54], [8.99, 0.0, 17.53], [2.22, 6.77, 17.59], [6.51, 6.36, 17.58], [4.72, 10.3, 17.56], [1.19, 5.33, 17.54], [1.52, 2.29, 17.54], [3.99, 4.09, 17.54], [2.23, 3.91, 17.52], [-4.55, 10.68, 17.58], [-0.23, 10.26, 17.62], [4.72, 2.48, 17.59], [7.95, 9.24, 17.53], [8.27, 6.19, 17.53], [-2.78, 7.99, 17.57], [-4.54, 7.8, 17.54], [8.98, 2.86, 17.56], [-0.24, 2.46, 17.58], [-2.04, 6.38, 17.59], [5.53, 6.38, 19.02], [5.2, 9.42, 18.99], [2.74, 7.61, 19.03], [4.49, 7.8, 19.03], [11.27, 1.04, 18.98], [6.97, 1.45, 18.99], [2.01, 9.22, 18.99], [-1.23, 10.28, 19.03], [5.21, 1.62, 19.03], [-4.03, 11.52, 19.03], [4.49, 0.0, 19.04], [4.5, 4.94, 18.98], [0.21, 5.35, 18.99], [2.0, 1.42, 18.98], [-1.22, 2.48, 19.03], [-1.55, 5.52, 19.03], [9.5, 3.71, 18.99], [-2.26, 3.9, 19.03], [-2.26, 8.84, 18.99], [6.97, 9.25, 18.97], [8.76, 5.32, 18.97], [7.97, 1.44, 20.41], [1.53, 10.1, 20.41], [10.77, 0.18, 20.41], [9.01, 0.0, 20.44], [2.23, 6.76, 20.47], [6.53, 6.37, 20.46], [4.72, 10.28, 20.42], [1.2, 5.33, 20.42], [1.53, 2.29, 20.42], [4.0, 4.1, 20.42], [2.25, 3.9, 20.44], [-4.52, 10.67, 20.47], [-0.23, 10.28, 20.44], [4.73, 2.49, 20.48], [7.97, 9.23, 20.4], [8.29, 6.19, 20.4], [-2.77, 7.99, 20.41], [-4.52, 7.8, 20.42], [9.01, 2.87, 20.42], [-0.22, 2.46, 20.47], [-2.04, 6.38, 20.47], [-0.34, 10.2, 12.26]], "top_of_the_easiest_route_A": [[4.95, 10.17, 0.68], [10.39, 0.82, 0.84], [9.0, 3.11, 0.68], [7.59, 5.4, 0.71], [6.31, 7.77, 0.62], [-5.88, 10.24, 0.71], [-0.46, 0.89, 0.66], [-1.81, 3.14, 0.74], [-3.13, 5.49, 0.62], [-4.51, 7.81, 0.79], [-3.19, 10.16, 0.62], [2.24, 0.79, 0.64], [0.85, 3.18, 0.82], [-0.44, 5.47, 0.64], [-1.72, 7.78, 0.71], [-0.43, 10.15, 0.68], [4.94, 0.76, 0.74], [3.58, 3.05, 0.82], [2.33, 5.48, 0.82], [1.0, 7.76, 0.66], [2.27, 10.11, 0.84], [7.61, 0.78, 0.84], [6.22, 3.07, 0.66], [4.96, 5.45, 0.64], [3.63, 7.81, 0.74], [5.56, 6.4, 21.94], [5.19, 9.4, 21.88], [2.72, 7.6, 21.95], [4.49, 7.79, 22.01], [11.28, 1.07, 21.82], [6.95, 1.43, 21.82], [2.04, 9.21, 21.82], [-1.22, 10.32, 21.88], [5.22, 1.65, 21.95], [-4.0, 11.5, 21.94], [4.5, 0.03, 22.01], [4.53, 5.0, 21.82], [0.17, 5.33, 21.82], [2.06, 1.39, 21.82], [-1.19, 2.46, 21.95], [-1.56, 5.52, 21.94], [9.54, 3.7, 21.88], [-2.23, 3.9, 22.01], [-2.26, 8.89, 21.8], [6.95, 9.22, 21.8], [8.83, 5.32, 21.8], [7.97, 1.47, 23.22], [1.5, 10.07, 23.22], [10.8, 0.17, 23.22], [9.01, 0.0, 23.22], [2.04, 6.82, 23.37], [6.61, 6.43, 23.38], [4.72, 10.33, 23.2], [1.08, 5.34, 23.28], [1.6, 2.17, 23.28], [4.08, 4.2, 23.28], [2.25, 3.9, 23.21], [-4.5, 10.58, 23.38], [-0.18, 10.26, 23.2], [4.88, 2.63, 23.37], [7.9, 9.18, 23.23], [8.38, 6.16, 23.23], [-2.76, 8.08, 23.23], [-4.51, 7.81, 23.18], [8.97, 2.83, 23.2], [-0.17, 2.26, 23.37], [-2.11, 6.41, 23.38], [3.63, 10.94, 2.86], [8.99, 1.58, 2.86], [7.65, 3.89, 2.76], [6.31, 6.27, 2.84], [4.99, 8.6, 2.74], [6.3, 10.94, 2.76], [11.74, 1.58, 2.79], [10.34, 3.92, 2.74], [9.01, 6.2, 2.76], [7.62, 8.61, 2.76], [-4.49, 10.91, 2.84], [0.91, 1.54, 2.78], [-0.49, 3.94, 2.81], [-1.83, 6.23, 2.84], [-3.12, 8.6, 2.76], [-1.81, 10.9, 2.74], [3.59, 1.51, 2.8], [2.25, 3.9, 2.82], [0.88, 6.24, 2.78], [-0.43, 8.58, 2.76], [0.89, 10.9, 2.86], [6.29, 1.57, 2.79], [4.97, 3.92, 2.78], [3.66, 6.26, 2.81], [2.26, 8.56, 2.79], [4.97, 10.13, 4.92], [10.37, 0.79, 4.93], [9.01, 3.14, 4.92], [7.66, 5.45, 4.91], [6.3, 7.81, 4.92], [7.65, 10.14, 4.91], [-0.46, 0.78, 4.93], [11.7, 3.12, 4.93], [10.35, 5.45, 4.92], [-4.51, 7.8, 4.9], [-3.15, 10.14, 4.92], [2.25, 0.77, 4.91], [0.88, 3.11, 4.93], [-0.46, 5.46, 4.91], [-1.81, 7.81, 4.9], [-0.48, 10.13, 4.92], [4.96, 0.77, 4.93], [3.61, 3.11, 4.93], [2.25, 5.47, 4.92], [0.9, 7.8, 4.92], [2.26, 10.13, 4.93], [7.64, 0.77, 4.93], [6.3, 3.12, 4.92], [4.96, 5.46, 4.91], [3.61, 7.81, 4.93], [3.6, 10.92, 7.08], [9.02, 1.55, 7.08], [7.67, 3.89, 7.06], [6.32, 6.23, 7.08], [4.94, 8.58, 7.07], [6.3, 10.92, 7.07], [11.73, 1.54, 7.1], [10.37, 3.87, 7.07], [9.02, 6.25, 7.05], [7.67, 8.57, 7.05], [-4.52, 10.92, 7.08], [0.89, 1.56, 7.1], [-0.44, 3.88, 7.1], [-1.81, 6.24, 7.08], [-3.17, 8.57, 7.04], [-1.81, 10.94, 7.06], [3.6, 1.57, 7.09], [2.25, 3.9, 7.04], [0.9, 6.23, 7.09], [-0.46, 8.58, 7.05], [0.89, 10.92, 7.07], [6.3, 1.57, 7.08], [4.95, 3.89, 7.09], [3.58, 6.23, 7.09], [2.23, 8.56, 7.08], [4.94, 10.14, 9.22], [10.37, 0.76, 9.22], [9.02, 3.1, 9.22], [7.72, 5.44, 9.15], [6.32, 7.8, 9.15], [7.62, 10.09, 9.16], [-0.44, 0.74, 9.26], [-1.75, 3.06, 9.22], [10.34, 5.45, 9.15], [-4.51, 7.79, 9.23], [-3.16, 10.12, 9.15], [2.24, 0.79, 9.16], [0.89, 3.08, 9.27], [-0.44, 5.44, 9.16], [-1.84, 7.84, 9.15], [-0.48, 10.12, 9.17], [4.96, 0.84, 9.21], [3.63, 3.13, 9.26], [2.22, 5.47, 9.26], [0.86, 7.79, 9.24], [2.24, 10.1, 9.17], [7.65, 0.79, 9.17], [6.32, 3.15, 9.24], [4.93, 5.44, 9.16], [3.54, 7.76, 9.21], [3.54, 10.89, 11.25], [9.01, 1.5, 11.25], [7.68, 3.99, 11.31], [6.36, 6.25, 11.11], [4.9, 8.45, 11.23], [6.38, 10.84, 11.33], [11.71, 1.4, 11.31], [10.48, 3.89, 11.23], [9.04, 6.18, 11.31], [7.6, 8.58, 11.31], [-4.52, 10.87, 11.12], [0.96, 1.5, 11.36], [-0.36, 3.88, 11.38], [-1.85, 6.26, 11.11], [-3.12, 8.62, 11.31], [-1.88, 11.02, 11.23], [3.56, 1.64, 11.38], [2.25, 3.89, 11.26], [0.81, 6.2, 11.35], [-0.56, 8.54, 11.31], [0.89, 10.91, 11.13], [6.42, 1.64, 11.29], [4.97, 3.97, 11.35], [3.54, 6.14, 11.39], [2.15, 8.6, 11.3], [5.67, 6.37, 13.29], [5.3, 9.54, 13.32], [2.94, 7.46, 13.35], [4.68, 7.86, 13.36], [11.32, 1.21, 13.34], [6.82, 1.58, 13.34], [2.21, 8.99, 13.31], [-1.19, 10.18, 13.33], [5.12, 1.6, 13.35], [-4.05, 11.47, 13.29], [-2.25, 11.6, 13.35], [4.52, 5.03, 13.23], [0.16, 5.3, 13.22], [2.09, 1.4, 13.22], [-1.21, 2.61, 13.35], [-1.57, 5.6, 13.29], [9.39, 3.76, 13.33], [11.15, 3.99, 13.36], [-2.18, 8.78, 13.23], [7.01, 9.38, 13.22], [8.69, 5.32, 13.24], [7.94, 1.44, 14.66], [1.59, 10.18, 14.44], [10.79, 0.29, 14.68], [9.07, 0.09, 14.8], [2.3, 6.66, 14.74], [6.57, 6.38, 14.76], [4.75, 10.38, 14.71], [1.21, 5.3, 14.63], [1.57, 2.3, 14.63], [3.98, 4.13, 14.63], [2.25, 3.91, 14.52], [-4.51, 10.66, 14.75], [-0.18, 10.22, 14.7], [4.63, 2.5, 14.75], [8.0, 9.26, 14.64], [8.29, 6.22, 14.66], [-2.76, 7.98, 14.65], [-4.51, 7.82, 14.59], [8.95, 2.88, 14.73], [-0.17, 2.54, 14.73], [-2.04, 6.41, 14.75], [5.53, 6.4, 16.15], [5.22, 9.45, 16.12], [2.72, 7.66, 16.13], [4.5, 7.83, 16.11], [11.33, 1.08, 16.15], [6.96, 1.46, 16.13], [2.03, 9.27, 16.04], [-1.2, 10.28, 16.12], [5.22, 1.64, 16.16], [-4.0, 11.54, 16.15], [4.52, 0.01, 16.12], [4.52, 4.95, 16.1], [0.23, 5.35, 16.1], [2.02, 1.44, 16.1], [-1.18, 2.5, 16.16], [-1.53, 5.53, 16.15], [9.52, 3.74, 16.14], [11.28, 3.92, 16.12], [-2.25, 8.86, 16.1], [6.98, 9.26, 16.09], [8.8, 5.35, 16.11], [7.97, 1.43, 17.55], [1.56, 10.1, 17.49], [10.78, 0.21, 17.56], [9.02, 0.02, 17.58], [2.23, 6.8, 17.57], [6.53, 6.38, 17.58], [4.74, 10.3, 17.56], [1.22, 5.35, 17.54], [1.55, 2.31, 17.55], [4.01, 4.11, 17.54], [2.26, 3.92, 17.52], [-4.52, 10.69, 17.58], [-0.22, 10.27, 17.55], [4.73, 2.49, 17.59], [7.97, 9.25, 17.53], [8.3, 6.21, 17.54], [-2.75, 8.01, 17.54], [-4.51, 7.82, 17.53], [9.01, 2.88, 17.56], [-0.2, 2.49, 17.6], [-2.01, 6.4, 17.58], [5.55, 6.39, 19.03], [5.22, 9.43, 18.99], [2.74, 7.63, 19.02], [4.51, 7.81, 19.03], [11.3, 1.05, 19.0], [6.98, 1.46, 18.99], [2.02, 9.24, 18.96], [-1.2, 10.29, 18.99], [5.22, 1.63, 19.03], [-4.01, 11.53, 19.02], [4.51, 0.01, 19.03], [4.52, 4.95, 18.99], [0.23, 5.36, 18.98], [2.02, 1.43, 18.99], [-1.2, 2.49, 19.04], [-1.53, 5.53, 19.02], [9.52, 3.72, 19.0], [-2.25, 3.92, 19.04], [-2.24, 8.85, 18.97], [6.98, 9.26, 18.97], [8.78, 5.33, 18.97], [7.98, 1.44, 20.41], [1.53, 10.1, 20.4], [10.78, 0.18, 20.41], [9.02, 0.0, 20.45], [2.24, 6.77, 20.47], [6.54, 6.38, 20.47], [4.73, 10.28, 20.42], [1.21, 5.34, 20.42], [1.54, 2.29, 20.42], [4.01, 4.1, 20.42], [2.25, 3.91, 20.44], [-4.51, 10.67, 20.47], [-0.23, 10.28, 20.42], [4.73, 2.49, 20.48], [7.98, 9.24, 20.4], [8.3, 6.2, 20.4], [-2.75, 8.0, 20.4], [-4.51, 7.81, 20.42], [9.02, 2.87, 20.42], [-0.21, 2.47, 20.48], [-2.03, 6.39, 20.47], [1.32, 11.14, 12.88]]}, "run_times": ["search for forms and paths on the learned potential PET-MAD, 17 runs (96 to 319 atoms): 2 to 2,193 s each on 8 vCPUs (AMD EPYC, Intel Xeon).", "search for forms and paths on the learned potential PET-MAD (319 atoms): 17,235 s on 16 vCPUs (AMD EPYC).", "r²SCAN relaxations of forms, paths and saddles in the DFT code, 26 runs (318 to 319 atoms): 289 to 3,013 s each on 16 vCPUs (AMD EPYC, Intel Xeon).", "r²SCAN single point, with a search for lower electronic states, in the DFT code, 15 runs (97 to 319 atoms): 39 to 134 s each on one H100.", "PBEsol stresses of the perfect crystal, for its lattice, in the DFT code (2 atoms): 13 s on 16 vCPUs (AMD EPYC).", "PBEsol single point, with a search for lower electronic states, in the DFT code, 4 runs (318 to 319 atoms): 55 to 60 s each on one H100.", "RPBE stresses of the perfect crystal, for its lattice, in the DFT code (2 atoms): 13 s on 16 vCPUs (AMD EPYC).", "RPBE single point, with a search for lower electronic states, in the DFT code, 4 runs (318 to 319 atoms): 62 to 67 s each on one H100.", "r²SCAN relaxations of forms, paths and saddles in the DFT code, 4 runs (96 to 97 atoms): 68 to 627 s each on 8 vCPUs (AMD EPYC).", "r²SCAN single point, with a search for lower electronic states, in the DFT code, 2 runs (96 atoms): 357 s each on 16 vCPUs (AMD EPYC).", "PBEsol single point, with a search for lower electronic states, in the DFT code, 4 runs (96 to 97 atoms): 311 to 386 s each on 8 vCPUs (AMD EPYC).", "RPBE single point, with a search for lower electronic states, in the DFT code, 4 runs (96 to 97 atoms): 366 to 413 s each on 8 vCPUs (AMD EPYC).", "r²SCAN single point, with a search for lower electronic states, in the DFT code, 2 runs (97 atoms): 35 to 36 s each on one H200."]}